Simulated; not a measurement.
{"material": "Pnma SrSnO₃(001) on Cmc2₁ BaZnF₄(010)", "family": "junctions of semiconductors and insulators", "design": {"substrate": "BaZnF4", "film": "SrSnO3", "fit": 1}, "method": "One abrupt interface between two stoichiometric slabs in vacuum, at 0 K, with the film strained to the substrate. Indices are on the axes of each space group's standard setting. Each crystal was relaxed beforehand in r²SCAN+rVV10 in VASP. The learned potential PET-MAD ranked its faces and endings, and with D3 chose the arrangement, and but for magnetic metals and some other magnets set the film's thinning and inner displacements and each slab's far face, which DFT holds as they are. r²SCAN+rVV10 in our DFT code (PAW, 480 eV, dipole correction) relaxed up to 6 Å on each side of the interface, and the same atoms of each slab alone, for up to three pairs of endings. The values are those of the pair with the highest work of separation less the cost of its two cuts, which is the potential's less what the bare slabs gain in DFT. Band edges are those of the unstrained bulk crystals in HSE06, plus any spin–orbit shift from r²SCAN in VASP, lined up by the atoms' potentials in each slab's middle, and followed to the interface along any field there.", "check_against_measurements": {"summary": "The valence offsets were compared with published measurements on 103 pairs, whatever face was measured, and the conduction offsets on 40, many of them derived from measured gaps. They were 0.91 and 0.93 eV off (root mean square). Half of the valence offsets were within 0.38 eV, but 19 missed by over 1 eV, and the worst by 3.9 eV. Sorted afterwards, those with a face that is said to be made neutral by a partly filled plane, or with a warning of a field, did no better than predicting no change, and those with a gap of over 6 eV were about 1.2 eV off. The work and the dipole are unchecked. About a fifth of the library was added after this comparison: most of its magnets, ordered alloys and semimetals, every crystal of over 24 atoms, and those with Pr, Nd or a noble gas.", "properties": {"valence offset": {"bar": "missed, with a mean error in a change of 0.92 eV, against a bar of 0.35 and 1.76 for predicting no change", "least_change_taken_as_resolved": "0.95 eV"}, "conduction offset": {"bar": "missed, with a mean error in a change of 0.70 eV, against a bar of 0.35 and 1.42 for predicting no change", "least_change_taken_as_resolved": "0.95 eV"}}}, "known_limit": "Our DFT code often warns that a k-mesh, which is shifted off Γ, lacks the crystal's symmetry. For 107 bulk crystals with that warning, the HSE06 gaps were within 0.1 eV of VASP's. Its effect on the slabs is untested.", "warnings": ["Nothing tests how far the two crystals would react in time, or whether this interface could be grown. Other faces, endings or oxygen contents can give very different values."], "substrate": {"formula": "BaZnF4", "space_group": "Cmc2_1", "lattice_lengths_A": [4.213, 14.326, 5.765], "face": "(010)", "cells_in_the_ending": 1, "outer_planes_before_relaxing": "F, F at 0.4 Å, Ba at 0.8 Å, ZnF at 1.7 Å", "on_the_relaxed_bare_face": "each element's outermost atom lies at a depth of 0.0 Å for F, 0.9 Å for Ba and 1.4 Å for Zn", "hse06_gap_eV": 7.17, "r2scan_rvv10_gap_without_spin_orbit_coupling_eV": 5.39, "spin_orbit_coupling_included": true, "bare_ionisation_energy_eV": 9.12, "bare_electron_affinity_eV": 1.96}, "film": {"formula": "SrSnO3", "space_group": "Pnma", "lattice_lengths_A": [5.719, 8.081, 5.718], "face": "(001)", "cells_in_the_ending": 1, "outer_planes_before_relaxing": "O₂, O at 0.9 Å, Sr₂Sn₂ at 1.2 Å, O at 1.6 Å", "on_the_relaxed_bare_face": "each element's outermost atom lies at a depth of 0.0 Å for O, 0.8 Å for Sr and 1.1 Å for Sn", "note": "The lattice lengths are the unstrained crystal's, and the bare levels the strained film's.", "hse06_gap_eV": 3.57, "r2scan_rvv10_gap_without_spin_orbit_coupling_eV": 2.65, "spin_orbit_coupling_included": true, "bare_ionisation_energy_eV": 7.51, "bare_electron_affinity_eV": 3.94}, "fit": "1 cell of SrSnO₃(001) on 2 of BaZnF₄(010), with [100] along [001], in 48.6 Å² and 142 atoms; the film is strained by +4.3% and +0.8% in the plane and −1.9% along its normal", "values": {"valence_offset_eV": 1.72, "conduction_offset_eV": -1.87, "work_of_separation_J_per_m2": 1.04, "shortest_distance_across_A": 2.41, "interface_dipole_eV": 0.11, "alignment": "straddling (type I), with the lower conduction edge in SrSnO₃ and the higher valence edge in SrSnO₃"}, "standard_errors": {}, "definitions": {"valence_offset_eV": "The film's valence edge less the substrate's.", "conduction_offset_eV": "The film's conduction edge less the substrate's.", "work_of_separation_J_per_m2": "The energy to part the interface into two relaxed slabs, with the film still strained.", "shortest_distance_across_A": "The shortest distance between an atom of the substrate and one of the film.", "interface_dipole_eV": "How far joining raises the film's levels against the substrate's, from where a common vacuum level puts them."}, "search": ["the learned potential PET-MAD, with D3's dispersion, relaxed 32 placings of 2 pairs of endings, and has a work of separation of 1.07 J/m² for this one", "BaZnF₄ ends, before relaxing and in one cell of its face, in F, F at 0.4 Å, Ba at 0.8 Å, ZnF at 1.7 Å", "SrSnO₃ ends, before relaxing and in one cell of its face, in O₂, O at 0.9 Å, Sr₂Sn₂ at 1.2 Å, O at 1.6 Å"], "other_endings": ["in the same DFT with SrSnO₃ ending in O, O at 0.4 Å, O at 1.2 Å, Sr₂Sn₂ at 1.6 Å (the cut goes through a plane of O₂, and leaves it partly filled, with O), which ranks 0.30 J/m² behind: valence offset +2.15 eV, conduction offset −1.45 eV, dipole +0.83 eV and work of separation 0.92 J/m², with a bare ionisation energy of 7.80 eV for SrSnO₃ and Sr–F nearest across (its joined cell's furthest atom, of F, moved 0.85 Å)"], "bonding": "shortest distance across 2.41 Å (Sr–F, the film's atom first); contacts within 1.17 times their covalent radii and 0.7 Å of both atoms' shortest: Sr–F 4.1 per nm² at 2.41–2.45 Å, O–Ba 4.1 per nm² at 2.57 Å", "structure": {"cell_A": [[0.0, 5.765, 0.0], [-8.426, 0.0, 0.0], [0.0, 0.0, 53.76]], "symbols": "F F Ba Zn F F F F Zn Ba F F F F Ba Zn F F F F Zn Ba F F F F Ba Zn F F F F Zn Ba F F F F Ba Zn F F F F Zn Ba F F F F Ba Zn F F F F Zn Ba F F F F Ba Zn F F F F Zn Ba F F O O O Sr Sn Sn Sr O O O O O O Sr Sn Sn Sr O O O O O O Sr Sn Sn Sr O O O O O O Sr Sn Sn Sr O O O O O O Sr Sn Sn Sr O O O O O O Sr Sn Sn Sr O O O O O O Sr Sn Sn Sr O O O", "substrate_atoms": 72, "positions_from_the_learned_potential_A": [[-2.11, 4.34, 6.62], [-2.11, 1.53, 7.05], [-0.0, 2.94, 7.56], [-2.11, 5.64, 8.06], [-8.42, 5.59, 8.32], [-2.11, 3.82, 9.15], [-2.11, 0.86, 9.81], [-8.42, 2.65, 10.55], [-2.11, 2.68, 10.75], [-0.0, 5.75, 11.53], [-2.11, 4.24, 11.92], [-2.11, 1.48, 12.32], [-4.21, 4.36, 13.75], [-0.0, 1.35, 14.15], [-2.11, 2.87, 14.54], [-0.0, 5.56, 15.33], [-2.11, 5.52, 15.51], [-0.0, 3.7, 16.22], [-4.21, 0.81, 17.02], [-2.11, 2.64, 17.72], [-4.21, 2.67, 17.9], [-2.11, 5.75, 18.69], [-0.0, 4.24, 19.08], [-0.0, 1.48, 19.48], [-2.11, 4.36, 20.91], [-2.11, 1.35, 21.32], [-0.0, 2.87, 21.72], [-2.11, 5.56, 22.48], [-0.0, 5.54, 22.65], [-2.11, 3.75, 23.43], [-2.11, 0.91, 24.12], [-4.21, 2.65, 24.93], [-2.1, 2.69, 25.15], [-4.2, 5.68, 25.68], [-2.1, 4.29, 26.19], [-2.1, 1.5, 26.73], [-6.32, 4.34, 6.62], [-6.32, 1.53, 7.05], [-4.22, 2.94, 7.56], [-6.32, 5.64, 8.06], [-4.21, 5.59, 8.32], [-6.32, 3.82, 9.15], [-6.32, 0.86, 9.81], [-4.21, 2.65, 10.55], [-6.32, 2.68, 10.75], [-4.21, 5.75, 11.53], [-6.32, 4.24, 11.92], [-6.32, 1.48, 12.32], [-8.43, 4.36, 13.75], [-4.21, 1.35, 14.15], [-6.32, 2.87, 14.54], [-4.21, 5.56, 15.33], [-6.32, 5.52, 15.51], [-4.21, 3.7, 16.22], [-8.43, 0.81, 17.02], [-6.32, 2.64, 17.72], [-8.43, 2.67, 17.9], [-6.32, 5.75, 18.69], [-4.21, 4.24, 19.08], [-4.21, 1.48, 19.48], [-6.32, 4.36, 20.91], [-6.32, 1.35, 21.32], [-4.22, 2.87, 21.72], [-6.32, 5.56, 22.48], [-4.21, 5.54, 22.65], [-6.31, 3.75, 23.43], [-6.32, 0.91, 24.13], [-8.42, 2.65, 24.92], [-6.32, 2.69, 25.15], [-0.01, 5.68, 25.68], [-6.32, 4.3, 26.19], [-6.32, 1.46, 26.72], [-4.29, 2.49, 47.14], [-8.32, 2.49, 47.14], [-2.1, 4.23, 46.18], [-6.31, 1.31, 46.23], [-8.43, 4.07, 46.01], [-4.2, 4.07, 46.01], [-2.1, 1.49, 46.33], [-6.31, 4.41, 45.87], [-4.03, 0.16, 45.14], [-0.17, 0.16, 45.14], [-4.02, 3.02, 44.3], [-0.18, 3.02, 44.3], [-6.31, 1.33, 43.67], [-2.1, 4.3, 43.35], [-8.41, 1.23, 43.36], [-4.22, 1.23, 43.35], [-6.31, 3.93, 43.23], [-2.1, 1.12, 43.06], [-4.48, 5.33, 42.16], [-8.14, 5.33, 42.16], [-4.49, 2.45, 41.71], [-8.14, 2.45, 41.71], [-2.1, 4.03, 40.86], [-6.31, 1.05, 40.58], [-8.42, 4.11, 40.53], [-4.21, 4.11, 40.53], [-2.1, 1.4, 40.48], [-6.31, 4.19, 40.2], [-3.92, 0.01, 39.35], [-0.28, 0.0, 39.35], [-3.93, 2.89, 38.9], [-0.27, 2.89, 38.91], [-6.31, 1.3, 38.06], [-2.1, 4.28, 37.78], [-8.42, 1.23, 37.73], [-4.21, 1.23, 37.73], [-6.31, 3.93, 37.68], [-2.1, 1.16, 37.4], [-4.48, 5.33, 36.55], [-8.14, 5.33, 36.55], [-4.49, 2.45, 36.1], [-8.14, 2.45, 36.1], [-2.1, 4.03, 35.25], [-6.31, 1.05, 34.97], [-8.42, 4.11, 34.92], [-4.21, 4.11, 34.92], [-2.1, 1.4, 34.87], [-6.31, 4.19, 34.59], [-3.92, 0.01, 33.74], [-0.28, 0.0, 33.74], [-3.97, 2.87, 33.26], [-0.23, 2.87, 33.27], [-6.31, 1.3, 32.34], [-2.1, 4.28, 32.23], [-0.01, 1.2, 32.08], [-4.19, 1.2, 32.08], [-6.31, 3.93, 32.13], [-2.1, 1.12, 31.81], [-4.35, 5.16, 31.15], [-8.27, 5.16, 31.15], [-4.32, 2.18, 30.23], [-8.3, 2.18, 30.23], [-2.1, 3.85, 29.65], [-6.31, 0.93, 29.09], [-8.41, 4.06, 29.48], [-4.21, 4.06, 29.48], [-2.1, 1.07, 29.15], [-6.31, 3.96, 29.44], [-4.14, 5.55, 28.23], [-0.06, 5.55, 28.23]], "relaxed_positions_A": [[-2.11, 4.34, 6.62], [-2.11, 1.53, 7.05], [-0.0, 2.94, 7.56], [-2.11, 5.64, 8.06], [-8.42, 5.59, 8.32], [-2.11, 3.82, 9.15], [-2.11, 0.86, 9.81], [-8.42, 2.65, 10.55], [-2.11, 2.68, 10.75], [0.0, 5.75, 11.53], [-2.11, 4.24, 11.92], [-2.11, 1.48, 12.32], [-4.21, 4.36, 13.75], [0.0, 1.35, 14.15], [-2.11, 2.87, 14.54], [0.0, 5.56, 15.33], [-2.11, 5.52, 15.51], [0.0, 3.7, 16.22], [-4.21, 0.81, 17.02], [-2.11, 2.64, 17.72], [-4.21, 2.67, 17.9], [-2.11, 5.75, 18.69], [0.0, 4.24, 19.08], [0.0, 1.48, 19.48], [-2.11, 4.36, 20.91], [-2.11, 1.35, 21.32], [0.0, 2.87, 21.72], [-2.11, 5.56, 22.48], [-0.0, 5.53, 22.65], [-2.11, 3.75, 23.43], [-2.1, 0.91, 24.13], [-4.21, 2.65, 24.94], [-2.1, 2.69, 25.14], [-4.2, 5.68, 25.66], [-2.1, 4.29, 26.18], [-2.1, 1.5, 26.72], [-6.32, 4.34, 6.62], [-6.32, 1.53, 7.05], [-4.22, 2.94, 7.56], [-6.32, 5.64, 8.06], [-4.21, 5.59, 8.32], [-6.32, 3.82, 9.15], [-6.32, 0.86, 9.81], [-4.21, 2.65, 10.55], [-6.32, 2.68, 10.75], [-4.21, 5.75, 11.53], [-6.32, 4.24, 11.92], [-6.32, 1.48, 12.32], [-8.43, 4.36, 13.75], [-4.21, 1.35, 14.15], [-6.32, 2.87, 14.54], [-4.21, 5.56, 15.33], [-6.32, 5.52, 15.51], [-4.21, 3.7, 16.22], [-8.43, 0.81, 17.02], [-6.32, 2.64, 17.72], [-8.43, 2.67, 17.9], [-6.32, 5.75, 18.69], [-4.21, 4.24, 19.08], [-4.21, 1.48, 19.48], [-6.32, 4.36, 20.91], [-6.32, 1.35, 21.32], [-4.21, 2.87, 21.72], [-6.32, 5.56, 22.49], [-4.21, 5.53, 22.65], [-6.32, 3.75, 23.42], [-6.32, 0.91, 24.13], [-8.42, 2.65, 24.94], [-6.32, 2.69, 25.14], [-0.01, 5.68, 25.66], [-6.32, 4.3, 26.18], [-6.32, 1.47, 26.71], [-4.3, 2.48, 47.12], [-8.32, 2.48, 47.12], [-2.1, 4.22, 46.17], [-6.31, 1.3, 46.22], [-8.43, 4.06, 46.0], [-4.2, 4.06, 45.99], [-2.1, 1.48, 46.32], [-6.31, 4.4, 45.86], [-4.03, 0.14, 45.13], [-0.17, 0.14, 45.13], [-4.02, 3.01, 44.29], [-0.19, 3.01, 44.29], [-6.31, 1.32, 43.65], [-2.1, 4.29, 43.34], [-8.41, 1.22, 43.34], [-4.22, 1.22, 43.34], [-6.31, 3.91, 43.22], [-2.1, 1.1, 43.05], [-4.49, 5.31, 42.15], [-8.14, 5.32, 42.14], [-4.49, 2.43, 41.7], [-8.14, 2.44, 41.7], [-2.1, 4.02, 40.85], [-6.31, 1.04, 40.57], [-8.42, 4.1, 40.52], [-4.21, 4.09, 40.52], [-2.1, 1.39, 40.47], [-6.31, 4.18, 40.19], [-3.93, -0.01, 39.34], [-0.28, -0.01, 39.34], [-3.93, 2.88, 38.89], [-0.27, 2.88, 38.9], [-6.31, 1.29, 38.05], [-2.1, 4.27, 37.77], [-8.42, 1.21, 37.72], [-4.21, 1.21, 37.72], [-6.31, 3.92, 37.67], [-2.1, 1.14, 37.39], [-4.49, 5.31, 36.54], [-8.14, 5.32, 36.53], [-4.49, 2.43, 36.09], [-8.14, 2.44, 36.09], [-2.1, 4.02, 35.24], [-6.31, 1.04, 34.96], [-8.42, 4.1, 34.91], [-4.21, 4.09, 34.91], [-2.1, 1.39, 34.86], [-6.31, 4.18, 34.58], [-3.93, -0.01, 33.73], [-0.28, -0.01, 33.73], [-3.98, 2.86, 33.26], [-0.22, 2.86, 33.26], [-6.31, 1.29, 32.34], [-2.1, 4.27, 32.22], [-0.01, 1.19, 32.07], [-4.19, 1.19, 32.07], [-6.31, 3.92, 32.11], [-2.1, 1.12, 31.82], [-4.34, 5.15, 31.14], [-8.29, 5.15, 31.13], [-4.33, 2.19, 30.24], [-8.3, 2.19, 30.24], [-2.1, 3.86, 29.63], [-6.31, 0.93, 29.07], [-8.41, 4.06, 29.46], [-4.21, 4.06, 29.46], [-2.1, 1.07, 29.14], [-6.31, 3.97, 29.42], [-4.14, 5.56, 28.23], [-0.06, 5.56, 28.23]], "largest_force_eV_per_A": 0.077}, "run_times": ["structure search with the learned potential PET-MAD and D3 (142 atoms): 557 s on 16 vCPUs (AMD EPYC).", "r²SCAN+rVV10 potentials and edges of a bulk crystal in our DFT code, 2 runs (12 to 20 atoms): 6 to 15 s each on 16 vCPUs (AMD EPYC).", "HSE06 band edges of a bulk crystal in our DFT code (12 atoms): 31 s on 16 vCPUs (Intel Xeon).", "HSE06 band edges of a bulk crystal in our DFT code (20 atoms): 12 s on 60 vCPUs (AMD EPYC).", "r²SCAN+rVV10 relaxation of a slab in our DFT code, 5 runs (70 to 142 atoms): 48 to 387 s each on 16 vCPUs (AMD EPYC, Intel Xeon).", "r²SCAN+rVV10 single point of a slab in our DFT code, 5 runs (70 to 142 atoms): 51 to 390 s each on 16 vCPUs (Intel Xeon)."]}